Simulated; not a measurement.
{"formula": "Ba3Ga2Te6", "space_group": "C2/c", "property": "effective masses", "method": {"name": "r²SCAN+rVV10 without spin–orbit coupling or phonons, as the bare bands' conductivity masses, averaged over each edge's carriers at 300 K", "program": "The DFT code and BoltzTraP2 26.3.1", "known_error": "In our tests against HSE06 with spin–orbit coupling, r²SCAN's mean masses were 8% off for the electrons of 12 semiconductors and 13% off for the holes of nine, which were mostly too light."}, "notes": ["A carrier's mass is the harmonic mean over directions.", "The distance to the next band is the least at one k-point, among the states within 0.1 eV of the edge.", "Spin–orbit coupling on its heavy atoms can change the masses markedly.", "The remaining notes are on the crystal's structure and ground state.", "The gap in r²SCAN+rVV10 is typically 20 to 30% too narrow, by our tests.", "With spin–orbit coupling a gap in r²SCAN+rVV10 is usually too narrow, so it needn't be nearer the real one than the gap without."], "caution": "The crystal's structure or ground state is in some doubt; see the notes after the results.", "structure": {"cell": {"a": 10.099, "b": 15.789, "c": 10.092, "beta": 90.97}, "sites": [["Ba", "4e", 0, 0.0381, 0.25], ["Ba", "8f", 0.0861, 0.3575, 0.0148], ["Ga", "8f", 0.1837, 0.1581, 0.5633], ["Te", "8f", 0.0705, 0.137, 0.9544], ["Te", "8f", 0.1757, 0.4603, 0.3265], ["Te", "8f", 0.22, 0.3072, 0.6776]], "relaxed_in": "r²SCAN+rVV10", "starting_structure": "a guess, made by putting other elements into another crystal's structure, and relaxing or resizing it with learned potentials"}, "values": {"electron_mass_mₑ": 0.84, "electron_masses_by_direction_mₑ": {"along b": 0.5, "at 20° from [101]": 0.78, "at 20° from [10−1]": 4.0}, "electron_density_of_states_mass_mₑ": 1.1, "effective_density_of_conduction_states_at_300_K_per_cm3": 2.8e+19, "conduction_bottom_at": "Γ", "distance_to_the_next_conduction_band_eV": 0.22, "hole_mass_mₑ": 0.73, "hole_masses_by_direction_mₑ": {"at 8° from the normal to the ab plane": 0.39, "along b": 1.2, "at 8° from a": 1.4}, "hole_density_of_states_mass_mₑ": 0.77, "effective_density_of_valence_states_at_300_K_per_cm3": 1.7e+19, "valence_top_at": "Γ", "distance_to_the_next_valence_band_eV": 0.22}, "ground_state": {"method": "r²SCAN+rVV10", "program": "dft", "energy_above_hull_meV_per_atom": 37, "magnetic_order": "none"}, "notes_on_the_results": {"notes": ["The remaining notes are on the crystal's structure and ground state.", "The ground state's band edges weren't searched for again with spin–orbit coupling, so its gap with that may be too wide."]}, "run_times": {"this_property": ["r²SCAN+rVV10 single point with band energies, 6 runs (22 atoms, 18 k-points): from 21 s (bands at 24 k-points) to 2.1 min (bands at 320 k-points) on 16 vCPUs (AMD EPYC), summing to 7.9 min.", "BoltzTraP2, band interpolation and Boltzmann transport (22 atoms, 6 bands, 513 irreducible k-points): 7 s on 4 vCPUs (AMD EPYC).", "Together these used 2.1 vCPU-hours."]}}